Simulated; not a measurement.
{"material": "F-43m BeS(110) on P3₁21 Te(10-10)", "family": "junctions of semiconductors and insulators", "design": {"substrate": "Te", "film": "BeS", "fit": 1}, "method": "One abrupt interface between two stoichiometric slabs in vacuum, at 0 K, with the film strained to the substrate. Indices are on the axes of each space group's standard setting. Each crystal was relaxed beforehand in r²SCAN+rVV10 in VASP. The learned potential PET-MAD ranked its faces and endings, and with D3 chose the arrangement, and but for magnetic metals and some other magnets set the film's thinning and inner displacements and each slab's far face, which DFT holds as they are. r²SCAN+rVV10 in our DFT code (PAW, 480 eV, dipole correction) relaxed up to 6 Å on each side of the interface, and the same atoms of each slab alone, for up to three pairs of endings. The values are those of the pair with the highest work of separation less the cost of its two cuts, which is the potential's less what the bare slabs gain in DFT. Band edges are those of the unstrained bulk crystals in HSE06, plus any spin–orbit shift from r²SCAN in VASP, lined up by the atoms' potentials in each slab's middle, and followed to the interface along any field there.", "check_against_measurements": {"summary": "The valence offsets were compared with published measurements on 103 pairs, whatever face was measured, and the conduction offsets on 40, many of them derived from measured gaps. They were 0.91 and 0.93 eV off (root mean square). Half of the valence offsets were within 0.38 eV, but 19 missed by over 1 eV, and the worst by 3.9 eV. Sorted afterwards, those with a face that is said to be made neutral by a partly filled plane, or with a warning of a field, did no better than predicting no change, and those with a gap of over 6 eV were about 1.2 eV off. The work and the dipole are unchecked. About a fifth of the library was added after this comparison: most of its magnets, ordered alloys and semimetals, every crystal of over 24 atoms, and those with Pr, Nd or a noble gas.", "properties": {"valence offset": {"bar": "missed, with a mean error in a change of 0.92 eV, against a bar of 0.35 and 1.76 for predicting no change", "least_change_taken_as_resolved": "0.95 eV"}, "conduction offset": {"bar": "missed, with a mean error in a change of 0.70 eV, against a bar of 0.35 and 1.42 for predicting no change", "least_change_taken_as_resolved": "0.95 eV"}}}, "known_limit": "Our DFT code often warns that a k-mesh, which is shifted off Γ, lacks the crystal's symmetry. For 107 bulk crystals with that warning, the HSE06 gaps were within 0.1 eV of VASP's. Its effect on the slabs is untested.", "warnings": ["Nothing tests how far the two crystals would react in time, or whether this interface could be grown. Other faces, endings or oxygen contents can give very different values."], "substrate": {"formula": "Te", "space_group": "P3_121", "lattice_lengths_A": [4.467, 4.467, 5.95], "face": "(10-10)", "cells_in_the_ending": 1, "outer_planes_before_relaxing": "Te, Te at 1.0 Å, Te at 2.1 Å", "hse06_gap_eV": 0.41, "r2scan_rvv10_gap_without_spin_orbit_coupling_eV": 0.34, "spin_orbit_coupling_included": true, "bare_ionisation_energy_eV": 4.7, "bare_electron_affinity_eV": 4.29}, "film": {"formula": "BeS", "space_group": "F-43m", "lattice_lengths_A": [4.865, 4.865, 4.865], "face": "(110)", "cells_in_the_ending": 1, "outer_planes_before_relaxing": "BeS, BeS at 1.7 Å", "on_the_relaxed_bare_face": "each element's outermost atom lies at a depth of 0.0 Å for S and 0.5 Å for Be", "note": "The lattice lengths are the unstrained crystal's, and the bare levels the strained film's.", "hse06_gap_eV": 4.08, "r2scan_rvv10_gap_without_spin_orbit_coupling_eV": 3.53, "spin_orbit_coupling_included": false, "bare_ionisation_energy_eV": 7.18, "bare_electron_affinity_eV": 3.1}, "fit": "8 cells of BeS(110) on 5 of Te(10-10), with [1-1-2] along [0001], in 132.9 Å² and 266 atoms; the film is strained by +4.2% and −4.7% in the plane and +1.0% along its normal", "values": {"valence_offset_eV": -2.0, "conduction_offset_eV": 1.67, "work_of_separation_J_per_m2": 0.25, "shortest_distance_across_A": 2.7, "interface_dipole_eV": 0.48, "alignment": "straddling (type I), with the lower conduction edge in Te and the higher valence edge in Te"}, "standard_errors": {}, "definitions": {"valence_offset_eV": "The film's valence edge less the substrate's.", "conduction_offset_eV": "The film's conduction edge less the substrate's.", "work_of_separation_J_per_m2": "The energy to part the interface into two relaxed slabs, with the film still strained.", "shortest_distance_across_A": "The shortest distance between an atom of the substrate and one of the film.", "interface_dipole_eV": "How far joining raises the film's levels against the substrate's, from where a common vacuum level puts them."}, "search": ["the learned potential PET-MAD, with D3's dispersion, relaxed 32 placings, and has a work of separation of 0.29 J/m² for this one", "Te ends, before relaxing and in one cell of its face, in Te, Te at 1.0 Å, Te at 2.1 Å", "BeS ends, before relaxing and in one cell of its face, in BeS, BeS at 1.7 Å"], "other_endings": [], "bonding": "shortest distance across 2.70 Å (Be–Te, the film's atom first); contacts within 1.17 times their covalent radii and 0.7 Å of both atoms' shortest: Be–Te 0.8 per nm² at 2.70 Å", "structure": {"cell_A": [[0.0, 5.95, 0.0], [-22.333, 0.0, 0.0], [0.0, 0.0, 56.0]], "symbols": "Te Te Te Te Te Te Te Te Te Te Te Te Te Te Te Te Te Te Te Te Te Te Te Te Te Te Te Te Te Te Te Te Te Te Te Te Te Te Te Te Te Te Te Te Te Te Te Te Te Te Te Te Te Te Te Te Te Te Te Te Te Te Te Te Te Te Te Te Te Te Te Te Te Te Te Te Te Te Te Te Te Te Te Te Te Te Te Te Te Te Be S Be S Be S Be S Be S Be S Be S Be S Be S Be S Be S Be S Be S Be S Be S Be S Be S Be S Be S Be S Be S Be S Be S Be S Be S Be S Be S Be S Be S Be S Be S Be S Be S Be S Be S Be S Be S Be S Be S Be S Be S Be S Be S Be S Be S Be S Be S Be S Be S Be S Be S Be S Be S Be S Be S Be S Be S Be S Be S Be S Be S Be S Be S Be S Be S Be S Be S Be S Be S Be S Be S Be S Be S Be S Be S Be S Be S Be S Be S Be S Be S Be S Be S Be S Be S Be S Be S Be S", "substrate_atoms": 90, "positions_from_the_learned_potential_A": [[-15.12, 5.84, 7.19], [-16.8, 1.9, 8.1], [-15.05, 3.88, 9.21], [-17.29, 5.94, 11.11], [-14.58, 1.98, 12.12], [-17.27, 3.97, 13.15], [-15.04, 0.0, 14.96], [-16.82, 1.98, 15.99], [-15.04, 3.97, 17.01], [-17.27, 0.0, 18.83], [-14.58, 1.98, 19.86], [-17.27, 3.97, 20.88], [-15.04, 0.0, 22.7], [-16.82, 1.98, 23.72], [-15.1, 4.0, 24.75], [-17.47, 5.81, 27.19], [-14.69, 2.03, 27.57], [-17.21, 3.71, 29.05], [-10.65, 5.84, 7.19], [-12.33, 1.9, 8.1], [-10.58, 3.88, 9.21], [-12.83, 5.94, 11.11], [-10.12, 1.98, 12.12], [-12.81, 3.97, 13.15], [-10.57, 0.0, 14.96], [-12.35, 1.98, 15.99], [-10.57, 3.97, 17.01], [-12.81, 0.0, 18.83], [-10.12, 1.98, 19.86], [-12.81, 3.97, 20.88], [-10.57, 0.0, 22.7], [-12.35, 1.98, 23.72], [-10.6, 3.98, 24.75], [-12.86, 0.13, 26.47], [-10.48, 2.14, 27.95], [-13.18, 4.19, 28.52], [-6.18, 5.84, 7.19], [-7.86, 1.9, 8.1], [-6.12, 3.88, 9.21], [-8.36, 5.94, 11.11], [-5.65, 1.98, 12.12], [-8.34, 3.97, 13.15], [-6.11, 0.0, 14.96], [-7.88, 1.98, 15.99], [-6.11, 3.97, 17.01], [-8.34, 0.0, 18.83], [-5.65, 1.98, 19.86], [-8.34, 3.97, 20.88], [-6.11, 0.0, 22.7], [-7.88, 1.98, 23.72], [-6.2, 3.99, 24.75], [-8.65, 0.12, 27.11], [-5.62, 1.95, 27.69], [-8.63, 4.06, 29.04], [-1.72, 5.84, 7.19], [-3.4, 1.9, 8.1], [-1.65, 3.88, 9.21], [-3.89, 5.94, 11.11], [-1.18, 1.98, 12.12], [-3.87, 3.97, 13.15], [-1.64, 0.0, 14.96], [-3.42, 1.98, 15.99], [-1.64, 3.97, 17.01], [-3.87, 0.0, 18.83], [-1.18, 1.98, 19.86], [-3.87, 3.97, 20.88], [-1.64, 0.0, 22.7], [-3.42, 1.98, 23.72], [-1.63, 3.99, 24.75], [-3.91, 0.03, 26.46], [-1.3, 2.05, 27.56], [-3.81, 3.92, 28.4], [-19.58, 5.84, 7.19], [-21.26, 1.9, 8.1], [-19.52, 3.88, 9.21], [-21.76, 5.94, 11.11], [-19.05, 1.98, 12.12], [-21.74, 3.97, 13.15], [-19.51, 0.0, 14.96], [-21.28, 1.98, 15.99], [-19.51, 3.97, 17.01], [-21.74, 0.0, 18.83], [-19.05, 1.98, 19.86], [-21.74, 3.97, 20.88], [-19.51, 0.0, 22.7], [-21.28, 1.98, 23.72], [-19.51, 3.94, 24.72], [-21.74, 0.06, 26.66], [-19.21, 1.86, 28.09], [-22.01, 4.08, 28.66], [-20.67, 2.64, 48.34], [-19.82, 4.45, 48.81], [-20.48, 5.34, 47.04], [-19.78, 1.42, 46.97], [-20.48, 2.37, 45.23], [-19.78, 4.4, 45.26], [-20.48, 5.35, 43.52], [-19.78, 1.42, 43.52], [-20.48, 2.37, 41.78], [-19.78, 4.4, 41.78], [-20.48, 5.35, 40.04], [-19.78, 1.42, 40.04], [-20.48, 2.37, 38.3], [-19.78, 4.4, 38.3], [-20.48, 5.35, 36.56], [-19.78, 1.42, 36.56], [-20.47, 2.38, 34.86], [-19.78, 4.4, 34.83], [-20.48, 5.35, 33.09], [-19.76, 1.41, 33.12], [-20.66, 2.62, 31.77], [-19.88, 4.46, 31.32], [-1.13, 0.41, 48.34], [-0.28, 2.22, 48.81], [-0.93, 3.11, 47.04], [-0.24, 5.14, 46.97], [-0.94, 0.14, 45.23], [-0.24, 2.17, 45.26], [-0.94, 3.11, 43.52], [-0.24, 5.14, 43.52], [-0.94, 0.14, 41.78], [-0.24, 2.17, 41.78], [-0.94, 3.11, 40.04], [-0.24, 5.14, 40.04], [-0.94, 0.14, 38.3], [-0.24, 2.17, 38.3], [-0.94, 3.11, 36.56], [-0.24, 5.14, 36.56], [-0.94, 0.14, 34.86], [-0.24, 2.17, 34.83], [-0.93, 3.11, 33.07], [-0.25, 5.14, 33.12], [-1.13, 0.37, 31.73], [-0.26, 2.18, 31.31], [-6.72, 1.9, 48.34], [-5.86, 3.71, 48.81], [-6.52, 4.6, 47.04], [-5.82, 0.68, 46.97], [-6.52, 1.63, 45.23], [-5.83, 3.66, 45.26], [-6.52, 4.6, 43.52], [-5.82, 0.68, 43.52], [-6.52, 1.63, 41.78], [-5.82, 3.65, 41.78], [-6.52, 4.6, 40.04], [-5.82, 0.68, 40.04], [-6.52, 1.63, 38.3], [-5.82, 3.65, 38.3], [-6.52, 4.6, 36.56], [-5.82, 0.68, 36.56], [-6.52, 1.63, 34.86], [-5.83, 3.66, 34.83], [-6.54, 4.59, 33.08], [-5.82, 0.67, 33.12], [-6.69, 1.86, 31.75], [-5.86, 3.69, 31.33], [-3.92, 4.13, 48.34], [-3.07, 5.94, 48.81], [-3.73, 0.88, 47.04], [-3.03, 2.91, 46.97], [-3.73, 3.86, 45.23], [-3.04, 5.89, 45.26], [-3.73, 0.88, 43.52], [-3.03, 2.91, 43.52], [-3.73, 3.86, 41.78], [-3.03, 5.88, 41.78], [-3.73, 0.88, 40.04], [-3.03, 2.91, 40.04], [-3.73, 3.86, 38.3], [-3.03, 5.88, 38.3], [-3.73, 0.88, 36.56], [-3.03, 2.91, 36.56], [-3.73, 3.87, 34.86], [-3.04, 5.89, 34.82], [-3.73, 0.89, 33.07], [-3.03, 2.92, 33.11], [-3.92, 4.14, 31.74], [-3.08, 0.01, 31.28], [-9.51, 5.62, 48.34], [-8.65, 1.48, 48.81], [-9.31, 2.37, 47.04], [-8.61, 4.4, 46.97], [-9.31, 5.35, 45.23], [-8.62, 1.43, 45.26], [-9.31, 2.37, 43.52], [-8.61, 4.4, 43.52], [-9.31, 5.35, 41.78], [-8.61, 1.42, 41.78], [-9.31, 2.37, 40.04], [-8.61, 4.4, 40.04], [-9.31, 5.35, 38.3], [-8.61, 1.42, 38.3], [-9.31, 2.37, 36.56], [-8.61, 4.4, 36.56], [-9.31, 5.34, 34.83], [-8.61, 1.42, 34.82], [-9.28, 2.34, 33.04], [-8.63, 4.39, 33.06], [-9.44, 5.45, 31.47], [-8.61, 1.43, 31.26], [-15.09, 1.16, 48.34], [-14.24, 2.96, 48.81], [-14.89, 3.86, 47.04], [-14.2, 5.89, 46.97], [-14.9, 0.89, 45.23], [-14.2, 2.92, 45.26], [-14.89, 3.86, 43.52], [-14.2, 5.88, 43.52], [-14.89, 0.88, 41.78], [-14.2, 2.91, 41.78], [-14.89, 3.86, 40.04], [-14.2, 5.88, 40.04], [-14.89, 0.88, 38.3], [-14.2, 2.91, 38.3], [-14.89, 3.86, 36.56], [-14.2, 5.88, 36.56], [-14.9, 0.88, 34.86], [-14.2, 2.91, 34.83], [-14.92, 3.84, 33.08], [-14.2, 5.86, 33.12], [-15.08, 1.1, 31.74], [-14.21, 2.91, 31.34], [-12.3, 3.39, 48.34], [-11.45, 5.19, 48.81], [-12.1, 0.14, 47.04], [-11.41, 2.17, 46.97], [-12.1, 3.12, 45.23], [-11.41, 5.15, 45.26], [-12.1, 0.14, 43.52], [-11.41, 2.17, 43.52], [-12.1, 3.11, 41.78], [-11.41, 5.14, 41.78], [-12.1, 0.14, 40.04], [-11.41, 2.17, 40.04], [-12.1, 3.11, 38.3], [-11.41, 5.14, 38.3], [-12.1, 0.14, 36.56], [-11.41, 2.17, 36.56], [-12.1, 3.11, 34.85], [-11.41, 5.14, 34.83], [-12.1, 0.12, 33.07], [-11.38, 2.14, 33.11], [-12.27, 3.36, 31.78], [-11.48, 5.18, 31.3], [-17.88, 4.88, 48.34], [-17.03, 0.73, 48.81], [-17.68, 1.62, 47.04], [-16.99, 3.66, 46.97], [-17.69, 4.61, 45.23], [-16.99, 0.68, 45.26], [-17.69, 1.63, 43.52], [-16.99, 3.65, 43.52], [-17.69, 4.6, 41.78], [-16.99, 0.68, 41.78], [-17.69, 1.63, 40.04], [-16.99, 3.65, 40.04], [-17.69, 4.6, 38.3], [-16.99, 0.68, 38.3], [-17.69, 1.63, 36.56], [-16.99, 3.65, 36.56], [-17.68, 4.6, 34.83], [-16.99, 0.69, 34.81], [-17.67, 1.63, 33.04], [-17.01, 3.67, 33.05], [-17.83, 4.76, 31.46], [-17.01, 0.74, 31.25]], "relaxed_positions_A": [[-15.12, 5.84, 7.19], [-16.8, 1.9, 8.1], [-15.05, 3.88, 9.21], [-17.29, 5.94, 11.11], [-14.58, 1.98, 12.12], [-17.27, 3.97, 13.15], [-15.04, 0.0, 14.96], [-16.82, 1.98, 15.99], [-15.04, 3.97, 17.01], [-17.27, 0.0, 18.83], [-14.58, 1.98, 19.86], [-17.27, 3.97, 20.88], [-15.04, 0.0, 22.7], [-16.82, 1.98, 23.72], [-15.1, 4.0, 24.74], [-17.49, 5.83, 27.17], [-14.63, 1.99, 27.52], [-17.21, 3.74, 29.0], [-10.65, 5.84, 7.19], [-12.33, 1.9, 8.1], [-10.58, 3.88, 9.21], [-12.83, 5.94, 11.11], [-10.12, 1.98, 12.12], [-12.81, 3.97, 13.15], [-10.57, 0.0, 14.96], [-12.35, 1.98, 15.99], [-10.57, 3.97, 17.01], [-12.81, 0.0, 18.83], [-10.12, 1.98, 19.86], [-12.81, 3.97, 20.88], [-10.57, 0.0, 22.7], [-12.35, 1.98, 23.72], [-10.59, 3.99, 24.75], [-12.8, 0.11, 26.42], [-10.43, 2.13, 27.91], [-13.09, 4.14, 28.44], [-6.18, 5.84, 7.19], [-7.86, 1.9, 8.1], [-6.12, 3.88, 9.21], [-8.36, 5.94, 11.11], [-5.65, 1.98, 12.12], [-8.34, 3.97, 13.15], [-6.11, 0.0, 14.96], [-7.88, 1.98, 15.99], [-6.11, 3.97, 17.01], [-8.34, 0.0, 18.83], [-5.65, 1.98, 19.86], [-8.34, 3.97, 20.88], [-6.11, 0.0, 22.7], [-7.88, 1.98, 23.72], [-6.17, 3.98, 24.75], [-8.6, 0.12, 27.08], [-5.63, 1.95, 27.66], [-8.6, 4.06, 29.02], [-1.72, 5.84, 7.19], [-3.4, 1.9, 8.1], [-1.65, 3.88, 9.21], [-3.89, 5.94, 11.11], [-1.18, 1.98, 12.12], [-3.87, 3.97, 13.15], [-1.64, 0.0, 14.96], [-3.42, 1.98, 15.99], [-1.64, 3.97, 17.01], [-3.87, 0.0, 18.83], [-1.18, 1.98, 19.86], [-3.87, 3.97, 20.88], [-1.64, 0.0, 22.7], [-3.42, 1.98, 23.72], [-1.64, 3.98, 24.74], [-3.9, 0.03, 26.47], [-1.28, 2.03, 27.53], [-3.81, 3.93, 28.4], [-19.58, 5.84, 7.19], [-21.26, 1.9, 8.1], [-19.52, 3.88, 9.21], [-21.76, 5.94, 11.11], [-19.05, 1.98, 12.12], [-21.74, 3.97, 13.15], [-19.51, 0.0, 14.96], [-21.28, 1.98, 15.99], [-19.51, 3.97, 17.01], [-21.74, 0.0, 18.83], [-19.05, 1.98, 19.86], [-21.74, 3.97, 20.88], [-19.51, 0.0, 22.7], [-21.28, 1.98, 23.72], [-19.53, 3.96, 24.73], [-21.73, 0.07, 26.61], [-19.24, 1.88, 28.07], [-22.02, 4.09, 28.61], [-20.68, 2.63, 48.36], [-19.82, 4.44, 48.83], [-20.48, 5.33, 47.05], [-19.78, 1.41, 46.99], [-20.48, 2.36, 45.24], [-19.79, 4.39, 45.28], [-20.48, 5.33, 43.53], [-19.78, 1.41, 43.53], [-20.48, 2.36, 41.79], [-19.78, 4.39, 41.79], [-20.48, 5.33, 40.06], [-19.78, 1.41, 40.06], [-20.48, 2.36, 38.32], [-19.78, 4.39, 38.32], [-20.48, 5.33, 36.58], [-19.78, 1.41, 36.58], [-20.47, 2.37, 34.86], [-19.79, 4.39, 34.85], [-20.48, 5.34, 33.09], [-19.77, 1.41, 33.12], [-20.65, 2.6, 31.74], [-19.87, 4.45, 31.34], [-1.13, 0.4, 48.36], [-0.28, 2.21, 48.83], [-0.94, 3.1, 47.05], [-0.24, 5.13, 46.99], [-0.94, 0.13, 45.24], [-0.25, 2.16, 45.28], [-0.94, 3.1, 43.53], [-0.24, 5.13, 43.53], [-0.94, 0.13, 41.79], [-0.24, 2.15, 41.79], [-0.94, 3.1, 40.06], [-0.24, 5.13, 40.06], [-0.94, 0.13, 38.32], [-0.24, 2.15, 38.32], [-0.94, 3.1, 36.58], [-0.24, 5.13, 36.58], [-0.95, 0.14, 34.87], [-0.24, 2.16, 34.84], [-0.94, 3.1, 33.07], [-0.25, 5.13, 33.13], [-1.12, 0.35, 31.72], [-0.27, 2.17, 31.31], [-6.72, 1.89, 48.36], [-5.86, 3.7, 48.83], [-6.52, 4.59, 47.05], [-5.82, 0.67, 46.99], [-6.52, 1.62, 45.24], [-5.83, 3.65, 45.28], [-6.52, 4.59, 43.53], [-5.82, 0.67, 43.53], [-6.52, 1.62, 41.79], [-5.82, 3.64, 41.79], [-6.52, 4.59, 40.06], [-5.82, 0.67, 40.06], [-6.52, 1.62, 38.32], [-5.82, 3.64, 38.32], [-6.52, 4.59, 36.58], [-5.82, 0.67, 36.58], [-6.52, 1.62, 34.87], [-5.83, 3.65, 34.85], [-6.54, 4.58, 33.08], [-5.82, 0.66, 33.13], [-6.68, 1.85, 31.73], [-5.86, 3.68, 31.33], [-3.93, 4.12, 48.36], [-3.07, 5.93, 48.83], [-3.73, 0.87, 47.05], [-3.03, 2.9, 46.99], [-3.73, 3.85, 45.24], [-3.04, 5.88, 45.28], [-3.73, 0.87, 43.53], [-3.03, 2.9, 43.53], [-3.73, 3.85, 41.79], [-3.03, 5.87, 41.79], [-3.73, 0.87, 40.06], [-3.03, 2.9, 40.06], [-3.73, 3.85, 38.32], [-3.03, 5.87, 38.32], [-3.73, 0.87, 36.58], [-3.03, 2.9, 36.58], [-3.73, 3.86, 34.86], [-3.04, 5.89, 34.84], [-3.73, 0.88, 33.07], [-3.03, 2.92, 33.11], [-3.9, 4.12, 31.7], [-3.07, 0.0, 31.28], [-9.51, 5.61, 48.36], [-8.66, 1.46, 48.83], [-9.31, 2.36, 47.05], [-8.62, 4.39, 46.99], [-9.31, 5.34, 45.24], [-8.62, 1.42, 45.28], [-9.31, 2.36, 43.53], [-8.62, 4.39, 43.53], [-9.31, 5.33, 41.79], [-8.62, 1.41, 41.79], [-9.31, 2.36, 40.06], [-8.62, 4.39, 40.06], [-9.31, 5.33, 38.32], [-8.62, 1.41, 38.32], [-9.31, 2.36, 36.58], [-8.62, 4.39, 36.58], [-9.31, 5.33, 34.83], [-8.62, 1.41, 34.83], [-9.29, 2.33, 33.04], [-8.63, 4.37, 33.07], [-9.42, 5.42, 31.45], [-8.61, 1.41, 31.26], [-15.09, 1.15, 48.36], [-14.24, 2.95, 48.83], [-14.89, 3.84, 47.05], [-14.2, 5.88, 46.99], [-14.9, 0.88, 45.24], [-14.2, 2.91, 45.28], [-14.9, 3.85, 43.53], [-14.2, 5.87, 43.53], [-14.9, 0.87, 41.79], [-14.2, 2.9, 41.79], [-14.9, 3.85, 40.06], [-14.2, 5.87, 40.06], [-14.9, 0.87, 38.32], [-14.2, 2.9, 38.32], [-14.9, 3.85, 36.58], [-14.2, 5.87, 36.58], [-14.9, 0.88, 34.86], [-14.21, 2.9, 34.84], [-14.92, 3.84, 33.08], [-14.2, 5.86, 33.13], [-15.08, 1.09, 31.73], [-14.22, 2.9, 31.34], [-12.3, 3.38, 48.36], [-11.45, 5.18, 48.83], [-12.1, 0.13, 47.05], [-11.41, 2.16, 46.99], [-12.11, 3.11, 45.24], [-11.41, 5.14, 45.28], [-12.1, 0.13, 43.53], [-11.41, 2.15, 43.53], [-12.1, 3.1, 41.79], [-11.41, 5.13, 41.79], [-12.1, 0.13, 40.06], [-11.41, 2.15, 40.06], [-12.1, 3.1, 38.32], [-11.41, 5.13, 38.32], [-12.1, 0.13, 36.58], [-11.41, 2.15, 36.58], [-12.1, 3.1, 34.86], [-11.41, 5.13, 34.84], [-12.1, 0.12, 33.07], [-11.39, 2.14, 33.12], [-12.28, 3.34, 31.76], [-11.47, 5.17, 31.31], [-17.88, 4.86, 48.36], [-17.03, 0.72, 48.83], [-17.69, 1.61, 47.05], [-16.99, 3.65, 46.99], [-17.69, 4.6, 45.24], [-17.0, 0.67, 45.28], [-17.69, 1.62, 43.53], [-16.99, 3.64, 43.53], [-17.69, 4.59, 41.79], [-16.99, 0.67, 41.79], [-17.69, 1.62, 40.06], [-16.99, 3.64, 40.06], [-17.69, 4.59, 38.32], [-16.99, 0.67, 38.32], [-17.69, 1.62, 36.58], [-16.99, 3.64, 36.58], [-17.69, 4.6, 34.83], [-17.0, 0.68, 34.83], [-17.67, 1.62, 33.04], [-17.01, 3.66, 33.06], [-17.82, 4.74, 31.43], [-17.01, 0.73, 31.26]], "largest_force_eV_per_A": 0.046}, "run_times": ["structure search with the learned potential PET-MAD and D3 (266 atoms): 456 s on 16 vCPUs (Intel Xeon).", "r²SCAN+rVV10 potentials and edges of a bulk crystal in our DFT code, 2 runs (2 to 3 atoms): 4 s each on 16 vCPUs (AMD EPYC).", "HSE06 band edges of a bulk crystal in our DFT code, 2 runs (2 to 3 atoms): 6 to 7 s each on 16 vCPUs (AMD EPYC).", "r²SCAN+rVV10 relaxation of a slab in our DFT code, 3 runs (90 to 266 atoms): 373 to 1,622 s each on 16 vCPUs (Intel Xeon).", "r²SCAN+rVV10 single point of a slab in our DFT code, 3 runs (90 to 266 atoms): 153 to 644 s each on 16 vCPUs (Intel Xeon)."]}